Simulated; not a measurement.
{"formula": "BaLa2RuO7", "space_group": "P2_1/c", "property": "phonon spectrum", "method": {"name": "harmonic phonons by finite displacements in r²SCAN", "program": "The DFT code for the forces and phonopy 4.13 for the interpolation, with our own scripts for the force constants and sums", "known_error": "In our tests of r²SCAN on magnetic insulators, mostly with a U, the highest optical frequency at Γ, without any longitudinal shift, was typically 1% from the measured one and at worst 35% (17 crystals), and the entropy, which lacks the spins' part, up to 22% too low (4)."}, "notes": ["The force constants are from frozen waves at 8 distinct wavevectors, on a superlattice that is at least 11 Å across. The softest waves were calculated again with more k-points.", "Its magnetic state has less symmetry than its space group, as has any distortion that comes with it, which can split modes, and where it makes two kinds of one named point, the softer is listed.", "The sums over the modes are given whether or not the crystal survives to each temperature, and leave out anharmonicity, thermal expansion and the spins' part.", "An instability between the calculated wavevectors could be missed, as could a weak one to a uniform strain.", "The Debye temperature is that of a Debye spectrum with the same mean frequency, and can lie far from the usual one, which rests on the sound waves.", "Wavevectors q are in the reciprocal axes of the conventional cell.", "The remaining notes are on the crystal's structure and ground state.", "r²SCAN can choose the wrong magnetic order, or give one to a crystal that really has none."], "caution": "Some of these results are doubtful; see the notes after them.", "structure": {"cell": {"a": 8.771, "b": 5.803, "c": 12.829, "beta": 104.35}, "sites": [["Ba", "4e", 0.0132, 0.0226, 0.3629], ["La", "4e", 0.3008, 0.5166, 0.4203], ["La", "4e", 0.4326, 0.0071, 0.634], ["Ru", "4e", 0.2195, 0.0276, 0.1618], ["O", "4e", 0.0035, 0.0211, 0.154], ["O", "4e", 0.1918, 0.2416, 0.0446], ["O", "4e", 0.2042, 0.7393, 0.5641], ["O", "4e", 0.2438, 0.202, 0.7554], ["O", "4e", 0.2625, 0.6648, 0.7865], ["O", "4e", 0.442, 0.0405, 0.1741], ["O", "4e", 0.491, 0.2347, 0.4924]], "relaxed_in": "r²SCAN", "starting_structure": "a guess, made by putting other elements into another crystal's structure, and relaxing or resizing it with learned potentials"}, "values": {"has_imaginary_modes": false, "highest_frequency_cm-1": 698, "optical_frequencies_at_gamma_cm-1": [52, 61, 65, 66, 69, 69, 71, 73, 77, 83, 84, 88, 92, 93, 98, 98, 99, 103, 105, 110, 110, 113, 113, 115, 117, 118, 120, 122, 124, 128, 129, 131, 132, 132, 137, 145, 148, 152, 152, 155, 155, 164, 167, 168, 169, 174, 179, 181, 181, 189, 195, 198, 202, 221, 227, 240, 246, 262, 269, 274, 274, 276, 278, 288, 294, 296, 297, 298, 307, 313, 313, 322, 323, 325, 336, 337, 347, 348, 350, 351, 355, 356, 364, 368, 368, 370, 371, 383, 384, 384, 393, 395, 400, 400, 403, 406, 420, 424, 426, 426, 428, 435, 440, 444, 455, 456, 482, 484, 493, 500, 501, 503, 505, 517, 522, 529, 540, 550, 552, 556, 575, 575, 582, 601, 613, 636, 658, 678, 698], "frequencies_at_zone_boundary_cm-1": {"q = (0, 0, 1/2)": [33, 33, 38, 39, 61, 62, 65, 66, 73, 73, 77, 77, 86, 86, 86, 87, 92, 92, 99, 99, 104, 104, 109, 109, 111, 111, 114, 115, 117, 118, 121, 122, 126, 127, 129, 129, 140, 140, 145, 145, 150, 151, 157, 157, 165, 165, 169, 169, 176, 176, 185, 185, 195, 195, 198, 198, 224, 224, 244, 244, 265, 266, 275, 275, 276, 277, 290, 291, 296, 296, 298, 301, 314, 314, 324, 324, 333, 336, 340, 340, 350, 351, 352, 353, 357, 357, 370, 370, 374, 375, 378, 379, 385, 386, 397, 397, 400, 400, 413, 416, 426, 426, 430, 431, 441, 442, 444, 445, 464, 466, 494, 494, 498, 500, 509, 509, 511, 512, 538, 538, 552, 552, 568, 569, 575, 575, 607, 607, 643, 643, 692, 692], "q = (1/2, 0, 0)": [48, 49, 52, 54, 58, 61, 61, 67, 70, 70, 72, 77, 80, 82, 86, 89, 93, 93, 97, 97, 99, 101, 105, 110, 112, 116, 116, 120, 120, 122, 123, 128, 132, 132, 134, 136, 138, 139, 143, 144, 151, 153, 156, 156, 163, 164, 165, 173, 174, 177, 178, 185, 185, 190, 198, 204, 226, 230, 234, 241, 256, 266, 268, 271, 282, 284, 286, 288, 292, 297, 302, 310, 311, 316, 317, 327, 327, 334, 334, 344, 348, 354, 359, 360, 360, 363, 366, 368, 370, 378, 380, 384, 389, 391, 392, 393, 403, 406, 407, 414, 415, 425, 428, 435, 436, 437, 448, 455, 461, 486, 491, 492, 497, 504, 505, 511, 521, 526, 529, 544, 549, 552, 559, 559, 561, 570, 577, 609, 667, 677, 685, 690], "q = (1/2, 0, 1/2)": [52, 52, 56, 56, 59, 60, 64, 64, 68, 69, 77, 77, 80, 80, 88, 89, 94, 95, 98, 98, 100, 101, 104, 104, 108, 109, 117, 117, 120, 120, 127, 127, 128, 128, 135, 135, 139, 140, 144, 145, 149, 149, 154, 155, 165, 166, 172, 173, 177, 178, 181, 181, 184, 184, 203, 204, 228, 228, 237, 238, 259, 260, 274, 274, 278, 278, 286, 288, 296, 298, 304, 306, 314, 314, 320, 320, 336, 338, 341, 341, 342, 344, 357, 357, 360, 360, 368, 369, 377, 377, 386, 386, 389, 389, 392, 392, 405, 406, 409, 410, 419, 421, 426, 427, 439, 440, 450, 452, 473, 473, 491, 493, 502, 502, 508, 508, 523, 524, 536, 536, 551, 551, 558, 558, 564, 565, 594, 595, 671, 671, 688, 688], "q = (0, 1/2, 0)": [58, 58, 71, 72, 73, 73, 76, 77, 82, 83, 85, 85, 86, 86, 89, 90, 91, 91, 96, 97, 100, 100, 103, 103, 108, 109, 112, 112, 117, 118, 130, 131, 134, 135, 136, 137, 148, 148, 150, 151, 154, 154, 163, 163, 170, 170, 171, 171, 178, 178, 181, 181, 202, 203, 207, 208, 230, 230, 236, 236, 269, 269, 271, 272, 286, 286, 292, 293, 298, 299, 306, 306, 321, 322, 327, 328, 334, 335, 345, 345, 349, 349, 350, 351, 363, 364, 368, 368, 372, 373, 386, 386, 390, 390, 401, 402, 409, 413, 418, 418, 420, 421, 434, 436, 446, 446, 463, 463, 481, 482, 489, 489, 503, 504, 508, 508, 524, 524, 553, 553, 557, 557, 562, 562, 585, 585, 592, 592, 636, 636, 658, 658], "q = (1/2, 1/2, 0)": [60, 60, 64, 64, 70, 70, 77, 77, 78, 78, 81, 81, 86, 87, 90, 90, 93, 94, 98, 99, 100, 100, 104, 105, 108, 108, 114, 114, 118, 118, 128, 128, 132, 133, 137, 137, 145, 147, 154, 154, 159, 159, 161, 161, 173, 173, 177, 178, 179, 180, 183, 184, 196, 197, 209, 209, 223, 223, 236, 236, 262, 263, 276, 277, 286, 286, 291, 292, 299, 300, 309, 310, 321, 321, 325, 327, 337, 337, 343, 344, 350, 351, 355, 356, 360, 360, 361, 362, 376, 377, 381, 381, 392, 394, 402, 403, 412, 413, 417, 418, 424, 425, 440, 441, 446, 447, 458, 458, 481, 482, 496, 497, 508, 509, 519, 520, 523, 524, 530, 530, 548, 548, 566, 567, 578, 580, 582, 584, 655, 655, 660, 660], "q = (1/2, 1/2, 1/2)": [61, 62, 66, 67, 70, 71, 76, 76, 77, 77, 79, 80, 84, 84, 92, 92, 94, 94, 95, 95, 96, 96, 103, 104, 109, 109, 119, 119, 120, 121, 130, 130, 131, 132, 136, 136, 149, 150, 150, 151, 159, 159, 160, 160, 173, 173, 176, 177, 181, 181, 182, 183, 200, 201, 204, 205, 224, 224, 233, 234, 264, 265, 273, 274, 285, 286, 290, 290, 306, 307, 307, 308, 322, 322, 327, 328, 338, 339, 339, 340, 350, 351, 354, 355, 359, 360, 364, 364, 371, 373, 383, 383, 391, 392, 406, 406, 412, 412, 421, 422, 423, 424, 434, 436, 450, 452, 460, 461, 478, 481, 494, 494, 510, 511, 516, 516, 524, 525, 529, 530, 553, 553, 562, 563, 575, 577, 585, 588, 651, 651, 664, 664], "q = (0, 1/2, 1/2)": [64, 65, 66, 67, 76, 76, 77, 77, 78, 78, 81, 83, 88, 88, 89, 90, 94, 95, 97, 98, 98, 98, 100, 101, 104, 106, 111, 111, 124, 127, 128, 129, 135, 135, 137, 138, 150, 150, 151, 152, 158, 158, 158, 158, 170, 171, 172, 172, 177, 178, 179, 179, 201, 202, 208, 208, 231, 231, 234, 234, 268, 269, 271, 273, 285, 286, 293, 294, 297, 298, 306, 307, 323, 324, 326, 327, 339, 339, 340, 341, 349, 351, 354, 356, 358, 358, 367, 367, 378, 379, 379, 380, 392, 393, 395, 397, 414, 415, 416, 416, 425, 427, 437, 437, 443, 447, 460, 462, 483, 484, 486, 488, 506, 507, 507, 508, 526, 528, 542, 546, 557, 558, 560, 562, 585, 585, 591, 592, 647, 648, 650, 650]}, "dispersion_cm-1": {"(ζ, 0, 0)": {"ζ = 0": [0, 0, 0, 52, 61, 65, 66, 69, 69, 71, 73, 77, 83, 84, 88, 92, 93, "…", 613, 637, 658, 678, 698], "ζ = 1/4*": [27, 28, 40, 57, 61, 62, 63, 69, 70, 71, 73, 78, 80, 82, 84, "…", 610, 657, 663, 684, 695], "ζ = 1/2": [48, 49, 52, 54, 58, 61, 61, 67, 70, 70, 72, 77, 80, 82, 86, "…", 609, 667, 677, 685, 690]}, "(0, ζ, 0)": {"ζ = 0": [0, 0, 0, 52, 61, 65, 66, 69, 69, 71, 73, 77, 83, 84, 88, 92, 93, "…", 613, 637, 658, 678, 698], "ζ = 1/4*": [36, 41, 58, 64, 67, 71, 76, 76, 77, 78, 80, 84, 85, 88, 88, "…", 605, 632, 647, 664, 687], "ζ = 1/2": [58, 58, 71, 71, 73, 73, 76, 77, 82, 83, 85, 85, 86, 86, 89, 90, "…", 592, 592, 636, 636, 658, 658]}, "(0, 0, ζ)": {"ζ = 0": [0, 0, 0, 52, 61, 65, 66, 69, 69, 71, 73, 77, 83, 84, 88, 92, 93, "…", 613, 637, 658, 678, 698], "ζ = 1/4*": [17, 20, 35, 47, 54, 64, 65, 69, 69, 75, 75, 76, 83, 85, 89, "…", 611, 638, 651, 684, 697], "ζ = 1/2": [33, 33, 39, 39, 61, 62, 65, 65, 73, 73, 77, 77, 86, 86, 86, 87, 92, "…", 607, 643, 643, 692, 692]}}, "density_of_states": {"bin_width_cm-1": 40, "percent_of_modes": [0, 8, 14, 11, 9, 4, 4, 7, 9, 8, 7, 4, 6, 5, 4, 1, 2, 1]}, "mean_frequency_cm-1": 290, "mean_frequency_by_element_cm-1": {"Ba": 97, "La": 127, "Ru": 263, "O": 367}, "debye_temperature_of_the_mean_frequency_K": 556, "widest_gap_cm-1": 18, "branch_groups": [{"branches": 56, "range_cm-1": [0, 210], "kinetic_energy_percent": {"La": 41, "O": 26, "Ba": 21, "Ru": 12}}, {"branches": 4, "range_cm-1": [221, 246], "kinetic_energy_percent": {"O": 88}}, {"branches": 68, "range_cm-1": [256, 613], "kinetic_energy_percent": {"O": 91}}, {"branches": 4, "range_cm-1": [631, 698], "kinetic_energy_percent": {"O": 91}}], "zero_point_energy_meV_per_atom": 53.9, "vibrational_free_energy_meV_per_atom": {"50 K": 54, "100 K": 51, "200 K": 38, "298 K": 17, "600 K": -86, "1000 K": -279}, "vibrational_entropy_J_per_K_mol_atoms": {"50 K": 2.3, "100 K": 7.3, "200 K": 16.7, "298 K": 24.3, "600 K": 40.0, "1000 K": 52.3}, "isochoric_heat_capacity_J_per_K_mol_atoms": {"50 K": 4.6, "100 K": 10.1, "200 K": 17.3, "298 K": 20.6, "600 K": 23.7, "1000 K": 24.5}, "isochoric_specific_heat_at_298_K_J_per_g_K": 0.361, "mean_on_site_force_constant_N_per_m": {"Ba": 91, "La": 164, "Ru": 570, "O": 147}, "rms_displacement_along_one_axis_at_298_K_Å": {"Ba": 0.09, "La": 0.075, "Ru": 0.065, "O": 0.096}, "rms_displacement_along_one_axis_at_0_K_Å": {"Ba": 0.038, "La": 0.034, "Ru": 0.031, "O": 0.061}, "rms_displacement_by_axis_at_298_K_Å": {"Ba": {"a": 0.087, "b": 0.095, "c": 0.086}, "La": {"a": 0.078, "b": 0.076, "c": 0.072}, "Ru": {"a": 0.063, "b": 0.066, "c": 0.065}, "O": {"a": 0.093, "b": 0.101, "c": 0.094}}}, "ground_state": {"method": "r²SCAN", "program": "dft", "energy_above_hull_meV_per_atom": 0, "magnetic_order": "antiferromagnetic"}, "notes_on_the_results": {"notes": ["With so small a gap the electrons are smeared by 0.15 eV, as a metal's are, which can put some of them across it.", "The band gap in r²SCAN is too small for Born charges, so the LO–TO splitting is left out near Γ, and the top of each band of modes may be too low. So may the highest frequency, and any gap between the bands may be too wide or not be real.", "The zone's boundary is listed only where a wave doubles the cell. The softest mode there has 38% of its kinetic energy on La, 28% on Ba, 18% on O and 16% on Ru, and moves the atoms mostly along b. O moves furthest.", "The forces are those of its calculated antiferromagnetic order at 0 K.", "The dispersion's lines are in the reciprocal axes of the conventional cell, and run from Γ up to the wave that doubles the primitive cell. A point with * is interpolated, which is least sure for the lowest branches, and can make a real mode imaginary. The moments make some equivalent directions unlike. Each line is only one of those, and its indices don't say which. Without the LO–TO splitting, its longitudinal modes may be too low at ζ = 0, and any interpolated point is less sure. Only the lowest and the highest modes are listed, and … stands for the rest.", "The remaining notes are on the crystal's structure and ground state.", "Without a U, the gap in r²SCAN of a compound with moments on an open d shell can be several times too narrow.", "The ground state leaves out spin–orbit coupling, which is strong on Ru, and can change or remove the moments, and with them the order and any gap."]}, "run_times": {"this_property": ["r²SCAN single point, 362 runs (spin-polarised): from 98 s (88 atoms, 48 k-points) to 24 min (176 atoms, 24 k-points) on 16 vCPUs, summing to 27 h.", "r²SCAN single point, 300 runs (176 atoms, spin-polarised): from 2.4 min (24 k-points) to 17 min (32 k-points) on 32 vCPUs, summing to 17 h.", "phonopy, phonon spectrum and thermal properties from given force constants (44 atoms): 7 s on 4 vCPUs (Intel Xeon).", "phonopy, phonon density of states from given force constants (44 atoms): 3 s on 4 vCPUs (Intel Xeon).", "phonopy, phonon dispersion from given force constants (44 atoms): 1 s on 4 vCPUs (Intel Xeon).", "Together these used 977 vCPU-hours."]}}